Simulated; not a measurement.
{"material": "I4/mmm Ba₂ZnN₂(110) on Imma Zn₂SnO₄(001) [spinel (100)]", "family": "junctions of semiconductors and insulators", "design": {"substrate": "Zn2SnO4", "film": "Ba2ZnN2", "fit": 1}, "method": "One abrupt interface between two stoichiometric slabs in vacuum, at 0 K, with the film strained to the substrate. Indices are on the axes of each space group's standard setting. Each crystal was relaxed beforehand in r²SCAN+rVV10 in VASP. The learned potential PET-MAD ranked its faces and endings, and with D3 chose the arrangement, and but for magnetic metals and some other magnets set the film's thinning and inner displacements and each slab's far face, which DFT holds as they are. r²SCAN+rVV10 in our DFT code (PAW, 480 eV, dipole correction) relaxed up to 6 Å on each side of the interface, and the same atoms of each slab alone, for up to three pairs of endings. The values are those of the pair with the highest work of separation less the cost of its two cuts, which is the potential's less what the bare slabs gain in DFT. That pair's bare substrate is then looked up in a table, made once beforehand, of the slabs that this library's calculations relaxed for the same cut of that face. The lowest in the same cell and on the same k-mesh is taken, unless one on another mesh, or in a smaller cell that tiles this one, is clearly lower. Any with more paired anions is passed over. The table's slab is run as it stands, in this cell and on this k-mesh, and here it's 0.09 J/m² lower than the search's own. So the work of separation, the substrate's bare levels and the dipole are that slab's. The bare film is the search's own, and may not be its lowest. The field that carries the joined cell's band edges to the interface is still fitted with the search's own slab. Band edges are those of the unstrained bulk crystals in HSE06, plus any spin–orbit shift, lined up by the atoms' potentials in each slab's middle, and followed to the interface along any field there. The spin–orbit shifts of Zn₂SnO₄ and Ba₂ZnN₂ are from r²SCAN in VASP.", "check_against_measurements": {"summary": "The valence offsets were compared with published measurements on 103 pairs, whatever face was measured, and the conduction offsets on 40, many of them derived from measured gaps. They were 0.91 and 0.93 eV off (root mean square). Half of the valence offsets were within 0.38 eV, but 19 missed by over 1 eV, and the worst by 3.9 eV. Sorted afterwards, those with a face that is said to be made neutral by a partly filled plane, or with a warning of a field, did no better than predicting no change, and those with a gap of over 6 eV were about 1.2 eV off. The work and the dipole are unchecked. About a fifth of the library was added after this comparison: most of its magnets, ordered alloys and semimetals, every crystal of over 24 atoms, and those with Pr, Nd or a noble gas.", "properties": {"valence offset": {"bar": "missed, with a mean error in a change of 0.92 eV, against a bar of 0.35 and 1.76 for predicting no change", "least_change_taken_as_resolved": "0.95 eV"}, "conduction offset": {"bar": "missed, with a mean error in a change of 0.70 eV, against a bar of 0.35 and 1.42 for predicting no change", "least_change_taken_as_resolved": "0.95 eV"}}}, "known_limit": "Our DFT code often warns that a k-mesh, which is shifted off Γ, lacks the crystal's symmetry. For 107 bulk crystals with that warning, the HSE06 gaps were within 0.1 eV of VASP's. Its effect on the slabs is untested.", "warnings": ["Zn₂SnO₄ is a small ordered cell, which stands for a crystal whose mixed atoms are usually disordered. Its gap and band edges may differ from a random one's by a few tenths of an eV.", "Nothing tests how far the two crystals would react in time, or whether this interface could be grown. Other faces, endings or oxygen contents can give very different values."], "caution": "Some of these results are doubtful; see the notes after them.", "substrate": {"formula": "Zn2SnO4", "space_group": "Imma", "lattice_lengths_A": [5.984, 6.236, 8.66], "face": "(001)", "cells_in_the_ending": 1, "outer_planes_before_relaxing": "Zn, Zn₂O₄ at 0.9 Å, Zn at 1.9 Å", "on_the_relaxed_bare_face": "each element's outermost atom lies at a depth of 0.0 Å for O, 0.3 Å for Zn and 2.9 Å for Sn", "hse06_gap_eV": 2.82, "r2scan_rvv10_gap_without_spin_orbit_coupling_eV": 1.53, "spin_orbit_coupling_included": true, "bare_ionisation_energy_eV": 6.51, "bare_electron_affinity_eV": 3.7}, "film": {"formula": "Ba2ZnN2", "space_group": "I4/mmm", "lattice_lengths_A": [4.146, 4.146, 12.914], "face": "(110)", "cells_in_the_ending": 1, "outer_planes_before_relaxing": "Ba₂ZnN₂, Ba₂ZnN₂ at 2.9 Å", "on_the_relaxed_bare_face": "each element's outermost atom lies at a depth of 0.0 Å for Ba, 0.0 Å for Zn and 0.1 Å for N", "note": "The lattice lengths are the unstrained crystal's, and the bare levels the strained film's.", "hse06_gap_eV": 1.18, "r2scan_rvv10_gap_without_spin_orbit_coupling_eV": 0.67, "spin_orbit_coupling_included": true, "bare_ionisation_energy_eV": 3.27, "bare_electron_affinity_eV": 2.08}, "fit": "2 cells of Ba₂ZnN₂(110) on 2 of Zn₂SnO₄(001), with [1-10] along [100], in 74.6 Å² and 248 atoms; the film is strained by +2.1% and −3.4% in the plane and +1.2% along its normal", "values": {"valence_offset_eV": 2.62, "conduction_offset_eV": 0.99, "work_of_separation_J_per_m2": 1.94, "shortest_distance_across_A": 1.99, "interface_dipole_eV": -0.63, "alignment": "staggered (type II), with the lower conduction edge in Zn₂SnO₄ and the higher valence edge in Ba₂ZnN₂"}, "standard_errors": {"valence_offset_eV": 0.2, "conduction_offset_eV": 0.2, "interface_dipole_eV": 0.2}, "definitions": {"valence_offset_eV": "The film's valence edge less the substrate's.", "conduction_offset_eV": "The film's conduction edge less the substrate's.", "work_of_separation_J_per_m2": "The energy to part the interface into two relaxed slabs, with the film still strained.", "shortest_distance_across_A": "The shortest distance between an atom of the substrate and one of the film.", "interface_dipole_eV": "How far joining raises the film's levels against the substrate's, from where a common vacuum level puts them.", "standard_errors": "Rough allowances for tied endings, a field in a slab, charge in r²SCAN's bands or a semimetal's gap on the k-mesh. They aren't statistical, and leave out the method's own error."}, "search": ["the learned potential PET-MAD, with D3's dispersion, relaxed 32 placings of 2 pairs of endings, and has a work of separation of 2.08 J/m² for this one, against its own bare slabs", "Zn₂SnO₄ ends, before relaxing and in one cell of its face, in Zn, Zn₂O₄ at 0.9 Å, Zn at 1.9 Å", "Ba₂ZnN₂ ends, before relaxing and in one cell of its face, in Ba₂ZnN₂, Ba₂ZnN₂ at 2.9 Å", "Zn₂SnO₄'s indices are on its ordered cell's axes, and its (001) is the (100) face of its parent spinel"], "other_endings": ["with Zn₂SnO₄ ending in Sn₂O₄, Zn at 1.2 Å, Zn₂O₄ at 2.2 Å, the search's own cells rank 0.43 J/m² behind in the same DFT, and that pair was taken no further"], "bonding": "shortest distance across 1.99 Å (N–Zn, the film's atom first); contacts within 1.17 times their covalent radii and 0.7 Å of both atoms' shortest: N–Zn 5.4 per nm² at 1.99 Å, Zn–Zn 5.4 per nm² at 2.60–2.69 Å, Ba–O 13.4 per nm² at 2.72–3.14 Å, Ba–Zn 2.7 per nm² at 3.40 Å", "structure": {"cell_A": [[5.984, 0.0, 0.0], [0.0, 12.472, 0.0], [0.0, 0.0, 60.48]], "symbols": "O O Sn Sn O O Zn O O Zn Zn O O Zn O O Sn Sn O O Zn O O Zn Zn O O Zn O O Sn Sn O O Zn O O Zn Zn O O Zn O O Sn Sn O O Zn O O Zn Zn O O Zn O O Sn Sn O O Zn O O Zn Zn O O Zn O O Sn Sn O O Zn O O Zn Zn O O Zn O O Sn Sn O O Zn O O Zn Zn O O Zn O O Sn Sn O O Zn O O Zn Zn O O Zn O O Sn Sn O O Zn O O Zn Zn O O Zn O O Sn Sn O O Zn O O Zn Zn O O Zn O O Sn Sn O O Zn O O Zn Zn O O Zn O O Sn Sn O O Zn O O Zn Zn O O Zn Ba Ba Zn N N Ba Ba Zn N N Ba Ba Zn N N Ba Ba Zn N N Ba Ba Zn N N Ba Ba Zn N N Ba Ba Zn N N Ba Ba Zn N N Ba Ba Zn N N Ba Ba Zn N N Ba Ba Zn N N Ba Ba Zn N N Ba Ba Zn N N Ba Ba Zn N N Ba Ba Zn N N Ba Ba Zn N N", "substrate_atoms": 168, "positions_from_the_learned_potential_A": [[4.64, 4.68, 6.77], [1.34, 4.68, 6.77], [5.98, 12.47, 6.98], [5.98, 3.12, 6.98], [1.32, 1.56, 6.83], [4.66, 1.56, 6.83], [2.99, 4.67, 7.95], [5.98, 0.1, 8.99], [5.98, 3.01, 8.99], [1.52, 1.56, 8.98], [4.45, 1.56, 8.98], [2.99, 3.03, 9.1], [2.99, 0.08, 9.1], [5.98, 4.68, 10.01], [1.6, 1.56, 11.15], [4.38, 1.56, 11.15], [2.99, 3.12, 11.15], [2.99, 12.47, 11.15], [4.38, 4.68, 11.19], [1.6, 4.68, 11.19], [0.0, 1.56, 12.38], [2.99, 3.22, 13.19], [2.99, 6.13, 13.19], [4.49, 4.68, 13.32], [1.5, 4.68, 13.32], [0.0, 6.13, 13.45], [0.0, 3.22, 13.45], [2.99, 1.56, 14.26], [4.59, 4.68, 15.48], [1.4, 4.68, 15.48], [0.0, 0.0, 15.48], [0.0, 3.12, 15.48], [1.4, 1.56, 15.49], [4.59, 1.56, 15.49], [2.99, 4.68, 16.71], [0.0, 0.11, 17.52], [0.0, 3.01, 17.52], [1.5, 1.56, 17.65], [4.49, 1.56, 17.65], [2.99, 3.01, 17.78], [2.99, 0.11, 17.78], [0.0, 4.68, 18.59], [1.59, 1.56, 19.81], [4.39, 1.56, 19.81], [2.99, 3.12, 19.81], [2.99, 0.0, 19.81], [4.39, 4.68, 19.82], [1.59, 4.68, 19.82], [0.0, 1.56, 21.04], [2.99, 3.22, 21.85], [2.99, 6.13, 21.85], [4.49, 4.68, 21.98], [1.5, 4.68, 21.98], [0.0, 6.13, 22.11], [0.0, 3.22, 22.11], [2.99, 1.56, 22.92], [4.59, 4.68, 24.14], [1.4, 4.68, 24.14], [0.0, 0.0, 24.14], [0.0, 3.12, 24.14], [1.4, 1.56, 24.15], [4.59, 1.56, 24.15], [2.99, 4.68, 25.37], [5.95, 0.14, 26.18], [5.95, 2.99, 26.18], [1.49, 1.56, 26.31], [4.4, 1.57, 26.29], [2.94, 3.04, 26.49], [2.94, 0.07, 26.48], [0.06, 4.68, 27.07], [1.52, 1.55, 28.46], [4.27, 1.56, 28.42], [2.92, 3.14, 28.54], [2.91, 12.45, 28.54], [4.45, 4.62, 28.45], [1.55, 4.72, 28.49], [5.82, 1.25, 29.52], [2.88, 3.31, 30.58], [3.19, 6.39, 30.57], [5.76, 4.35, 29.88], [1.96, 4.98, 31.26], [0.22, 5.99, 30.77], [5.97, 2.73, 30.8], [1.77, 1.79, 31.24], [4.64, 10.91, 6.77], [1.34, 10.91, 6.77], [5.98, 6.23, 6.98], [5.98, 9.36, 6.98], [1.32, 7.79, 6.83], [4.66, 7.79, 6.83], [2.99, 10.91, 7.95], [5.98, 6.34, 8.99], [5.98, 9.25, 8.99], [1.52, 7.79, 8.98], [4.45, 7.79, 8.98], [2.99, 9.27, 9.1], [2.99, 6.32, 9.1], [5.98, 10.91, 10.01], [1.6, 7.79, 11.15], [4.38, 7.79, 11.15], [2.99, 9.35, 11.15], [2.99, 6.24, 11.15], [4.38, 10.91, 11.19], [1.6, 10.91, 11.19], [0.0, 7.79, 12.38], [2.99, 9.46, 13.19], [2.99, 12.37, 13.19], [4.49, 10.91, 13.32], [1.5, 10.91, 13.32], [0.0, 12.37, 13.45], [0.0, 9.46, 13.45], [2.99, 7.79, 14.26], [4.59, 10.91, 15.48], [1.4, 10.91, 15.48], [0.0, 6.24, 15.48], [0.0, 9.35, 15.48], [1.4, 7.79, 15.49], [4.59, 7.79, 15.49], [2.99, 10.91, 16.71], [0.0, 6.34, 17.52], [0.0, 9.25, 17.52], [1.5, 7.79, 17.65], [4.49, 7.79, 17.65], [2.99, 9.25, 17.78], [2.99, 6.34, 17.78], [0.0, 10.91, 18.59], [1.59, 7.79, 19.81], [4.39, 7.79, 19.81], [2.99, 9.35, 19.81], [2.99, 6.24, 19.81], [4.39, 10.91, 19.82], [1.59, 10.91, 19.82], [0.0, 7.79, 21.04], [2.99, 9.46, 21.85], [2.99, 12.37, 21.85], [4.49, 10.91, 21.98], [1.5, 10.91, 21.98], [0.0, 12.37, 22.11], [0.0, 9.46, 22.11], [2.99, 7.79, 22.92], [4.59, 10.91, 24.14], [1.4, 10.91, 24.14], [0.0, 6.24, 24.14], [0.0, 9.35, 24.14], [1.4, 7.79, 24.15], [4.59, 7.79, 24.15], [2.99, 10.91, 25.37], [0.04, 6.38, 26.18], [0.03, 9.23, 26.18], [1.58, 7.8, 26.29], [4.49, 7.8, 26.3], [3.04, 9.28, 26.49], [3.04, 6.31, 26.49], [5.93, 10.92, 27.07], [1.72, 7.79, 28.42], [4.47, 7.78, 28.46], [3.07, 9.38, 28.54], [3.07, 6.22, 28.54], [4.44, 10.96, 28.49], [1.54, 10.86, 28.44], [0.16, 7.48, 29.52], [3.11, 9.55, 30.58], [2.8, 0.15, 30.57], [4.03, 11.22, 31.26], [0.22, 10.58, 29.87], [5.77, 12.22, 30.77], [0.02, 8.96, 30.81], [4.22, 8.03, 31.24], [4.5, 11.57, 53.71], [1.5, 1.37, 53.71], [4.49, 3.35, 53.7], [4.48, 1.55, 53.57], [1.49, 11.39, 53.57], [1.5, 11.49, 50.78], [4.49, 1.45, 50.77], [1.5, 3.35, 50.84], [1.49, 1.55, 50.86], [4.48, 11.39, 50.86], [4.49, 11.52, 47.83], [1.5, 1.42, 47.83], [4.49, 3.35, 47.83], [4.49, 1.55, 47.83], [1.5, 11.39, 47.83], [1.5, 11.52, 44.86], [4.49, 1.42, 44.86], [1.5, 3.35, 44.86], [1.5, 1.55, 44.86], [4.49, 11.39, 44.86], [4.49, 11.52, 41.89], [1.5, 1.42, 41.89], [4.49, 3.35, 41.89], [4.49, 1.55, 41.89], [1.5, 11.39, 41.89], [1.5, 11.52, 38.92], [4.49, 1.42, 38.92], [1.5, 3.35, 38.92], [1.5, 1.55, 38.92], [4.49, 11.39, 38.92], [4.45, 11.57, 35.95], [1.51, 1.41, 35.98], [4.55, 3.37, 35.93], [4.54, 1.57, 36.01], [1.38, 11.4, 35.94], [1.37, 11.49, 32.91], [4.58, 1.45, 32.72], [1.62, 3.31, 33.35], [1.6, 1.51, 33.21], [4.26, 11.34, 33.23], [1.5, 5.34, 53.71], [4.5, 7.6, 53.71], [1.49, 9.59, 53.7], [1.49, 7.78, 53.57], [4.48, 5.15, 53.57], [4.49, 5.26, 50.78], [1.5, 7.68, 50.77], [4.49, 9.59, 50.84], [4.49, 7.78, 50.86], [1.49, 5.16, 50.86], [1.5, 5.28, 47.83], [4.49, 7.65, 47.83], [1.5, 9.59, 47.83], [1.5, 7.79, 47.83], [4.49, 5.15, 47.83], [4.49, 5.28, 44.86], [1.5, 7.65, 44.86], [4.49, 9.59, 44.86], [4.49, 7.79, 44.86], [1.5, 5.15, 44.86], [1.5, 5.28, 41.89], [4.49, 7.65, 41.89], [1.5, 9.59, 41.89], [1.5, 7.79, 41.89], [4.49, 5.15, 41.89], [4.49, 5.28, 38.92], [1.5, 7.65, 38.92], [4.49, 9.59, 38.92], [4.49, 7.79, 38.92], [1.5, 5.15, 38.92], [1.55, 5.33, 35.95], [4.49, 7.65, 35.98], [1.44, 9.6, 35.93], [1.44, 7.81, 36.01], [4.6, 5.16, 35.93], [4.62, 5.26, 32.93], [1.4, 7.68, 32.72], [4.37, 9.55, 33.35], [4.38, 7.75, 33.21], [1.73, 5.1, 33.23]], "relaxed_positions_A": [[4.64, 4.68, 6.77], [1.34, 4.68, 6.77], [5.98, 12.47, 6.98], [5.98, 3.12, 6.98], [1.32, 1.56, 6.83], [4.66, 1.56, 6.83], [2.99, 4.67, 7.95], [5.98, 0.1, 8.99], [5.98, 3.01, 8.99], [1.52, 1.56, 8.98], [4.45, 1.56, 8.98], [2.99, 3.03, 9.1], [2.99, 0.08, 9.1], [5.98, 4.68, 10.01], [1.6, 1.56, 11.15], [4.38, 1.56, 11.15], [2.99, 3.12, 11.15], [2.99, 12.47, 11.15], [4.38, 4.68, 11.19], [1.6, 4.68, 11.19], [0.0, 1.56, 12.38], [2.99, 3.22, 13.19], [2.99, 6.13, 13.19], [4.49, 4.68, 13.32], [1.5, 4.68, 13.32], [0.0, 6.13, 13.45], [0.0, 3.22, 13.45], [2.99, 1.56, 14.26], [4.59, 4.68, 15.48], [1.4, 4.68, 15.48], [0.0, 0.0, 15.48], [0.0, 3.12, 15.48], [1.4, 1.56, 15.49], [4.59, 1.56, 15.49], [2.99, 4.68, 16.71], [0.0, 0.11, 17.52], [0.0, 3.01, 17.52], [1.5, 1.56, 17.65], [4.49, 1.56, 17.65], [2.99, 3.01, 17.78], [2.99, 0.11, 17.78], [0.0, 4.68, 18.59], [1.59, 1.56, 19.81], [4.39, 1.56, 19.81], [2.99, 3.12, 19.81], [2.99, 0.0, 19.81], [4.39, 4.68, 19.82], [1.59, 4.68, 19.82], [0.0, 1.56, 21.04], [2.99, 3.22, 21.85], [2.99, 6.13, 21.85], [4.49, 4.68, 21.98], [1.5, 4.68, 21.98], [0.0, 6.13, 22.11], [0.0, 3.22, 22.11], [2.99, 1.56, 22.92], [4.59, 4.68, 24.14], [1.4, 4.68, 24.14], [0.0, 0.0, 24.14], [0.0, 3.12, 24.14], [1.4, 1.56, 24.15], [4.59, 1.56, 24.15], [2.99, 4.68, 25.37], [5.94, 0.14, 26.17], [5.95, 2.99, 26.17], [1.48, 1.56, 26.32], [4.4, 1.57, 26.3], [2.94, 3.04, 26.48], [2.94, 0.07, 26.48], [0.05, 4.68, 27.09], [1.51, 1.55, 28.45], [4.26, 1.56, 28.41], [2.91, 3.14, 28.55], [2.91, 12.45, 28.54], [4.45, 4.62, 28.43], [1.55, 4.72, 28.47], [5.81, 1.25, 29.52], [2.88, 3.32, 30.57], [3.2, 6.38, 30.55], [5.75, 4.35, 29.89], [1.96, 5.0, 31.27], [0.22, 5.98, 30.76], [5.97, 2.72, 30.81], [1.77, 1.78, 31.25], [4.64, 10.91, 6.77], [1.34, 10.91, 6.77], [5.98, 6.23, 6.98], [5.98, 9.36, 6.98], [1.32, 7.79, 6.83], [4.66, 7.79, 6.83], [2.99, 10.91, 7.95], [5.98, 6.34, 8.99], [5.98, 9.25, 8.99], [1.52, 7.79, 8.98], [4.45, 7.79, 8.98], [2.99, 9.27, 9.1], [2.99, 6.32, 9.1], [5.98, 10.91, 10.01], [1.6, 7.79, 11.15], [4.38, 7.79, 11.15], [2.99, 9.35, 11.15], [2.99, 6.24, 11.15], [4.38, 10.91, 11.19], [1.6, 10.91, 11.19], [0.0, 7.79, 12.38], [2.99, 9.46, 13.19], [2.99, 12.37, 13.19], [4.49, 10.91, 13.32], [1.5, 10.91, 13.32], [0.0, 12.37, 13.45], [0.0, 9.46, 13.45], [2.99, 7.79, 14.26], [4.59, 10.91, 15.48], [1.4, 10.91, 15.48], [0.0, 6.24, 15.48], [0.0, 9.35, 15.48], [1.4, 7.79, 15.49], [4.59, 7.79, 15.49], [2.99, 10.91, 16.71], [0.0, 6.34, 17.52], [0.0, 9.25, 17.52], [1.5, 7.79, 17.65], [4.49, 7.79, 17.65], [2.99, 9.25, 17.78], [2.99, 6.34, 17.78], [0.0, 10.91, 18.59], [1.59, 7.79, 19.81], [4.39, 7.79, 19.81], [2.99, 9.35, 19.81], [2.99, 6.24, 19.81], [4.39, 10.91, 19.82], [1.59, 10.91, 19.82], [0.0, 7.79, 21.04], [2.99, 9.46, 21.85], [2.99, 12.37, 21.85], [4.49, 10.91, 21.98], [1.5, 10.91, 21.98], [0.0, 12.37, 22.11], [0.0, 9.46, 22.11], [2.99, 7.79, 22.92], [4.59, 10.91, 24.14], [1.4, 10.91, 24.14], [0.0, 6.24, 24.14], [0.0, 9.35, 24.14], [1.4, 7.79, 24.15], [4.59, 7.79, 24.15], [2.99, 10.91, 25.37], [0.04, 6.37, 26.17], [0.03, 9.23, 26.17], [1.58, 7.8, 26.3], [4.5, 7.8, 26.32], [3.05, 9.27, 26.48], [3.05, 6.31, 26.48], [5.93, 10.92, 27.09], [1.72, 7.79, 28.41], [4.47, 7.78, 28.45], [3.07, 9.38, 28.55], [3.08, 6.21, 28.54], [4.43, 10.95, 28.47], [1.54, 10.85, 28.43], [0.18, 7.49, 29.53], [3.11, 9.56, 30.57], [2.79, 0.15, 30.55], [4.03, 11.23, 31.27], [0.24, 10.58, 29.89], [5.76, 12.22, 30.76], [0.01, 8.96, 30.81], [4.22, 8.02, 31.25], [4.49, 11.59, 53.73], [1.5, 1.39, 53.73], [4.48, 3.37, 53.72], [4.48, 1.57, 53.59], [1.48, 11.4, 53.6], [1.5, 11.51, 50.8], [4.49, 1.47, 50.8], [1.49, 3.37, 50.86], [1.49, 1.56, 50.88], [4.48, 11.41, 50.88], [4.49, 11.54, 47.85], [1.5, 1.44, 47.85], [4.49, 3.37, 47.85], [4.49, 1.57, 47.85], [1.5, 11.4, 47.85], [1.5, 11.54, 44.88], [4.49, 1.44, 44.88], [1.5, 3.37, 44.88], [1.5, 1.57, 44.88], [4.49, 11.4, 44.88], [4.49, 11.54, 41.91], [1.5, 1.44, 41.91], [4.49, 3.37, 41.91], [4.49, 1.57, 41.91], [1.5, 11.4, 41.91], [1.5, 11.54, 38.94], [4.49, 1.44, 38.94], [1.5, 3.37, 38.94], [1.5, 1.57, 38.94], [4.49, 11.4, 38.95], [4.44, 11.56, 35.99], [1.51, 1.45, 36.0], [4.56, 3.38, 35.94], [4.54, 1.59, 35.96], [1.37, 11.42, 35.94], [1.36, 11.47, 32.97], [4.58, 1.45, 32.78], [1.62, 3.32, 33.34], [1.62, 1.51, 33.22], [4.23, 11.35, 33.25], [1.5, 5.36, 53.73], [4.49, 7.62, 53.73], [1.49, 9.6, 53.72], [1.48, 7.8, 53.59], [4.47, 5.17, 53.6], [4.49, 5.27, 50.8], [1.5, 7.7, 50.8], [4.48, 9.61, 50.86], [4.48, 7.8, 50.88], [1.49, 5.17, 50.88], [1.5, 5.3, 47.85], [4.49, 7.67, 47.85], [1.5, 9.6, 47.85], [1.5, 7.8, 47.85], [4.49, 5.17, 47.85], [4.49, 5.3, 44.88], [1.5, 7.67, 44.88], [4.49, 9.6, 44.88], [4.49, 7.8, 44.88], [1.5, 5.17, 44.88], [1.5, 5.3, 41.91], [4.49, 7.67, 41.91], [1.5, 9.6, 41.91], [1.5, 7.8, 41.91], [4.49, 5.17, 41.91], [4.49, 5.3, 38.94], [1.5, 7.67, 38.94], [4.49, 9.6, 38.94], [4.49, 7.8, 38.94], [1.5, 5.17, 38.95], [1.55, 5.33, 35.99], [4.48, 7.68, 36.0], [1.43, 9.62, 35.94], [1.44, 7.83, 35.96], [4.62, 5.18, 35.94], [4.63, 5.24, 32.98], [1.4, 7.69, 32.78], [4.36, 9.56, 33.34], [4.36, 7.75, 33.22], [1.75, 5.11, 33.25]], "largest_force_eV_per_A": 0.018}, "notes_on_the_results": {"warnings": ["The slab of Zn₂SnO₄ carries a field, by which its levels are put 0.31 eV lower at the interface than in its middle. The values are less sure for that.", "In r²SCAN's narrower gaps the two crystals' bands overlap, so charge that passes between them may make the offsets too small.", "The joined cell has rearranged, moving an atom of Zn in Zn₂SnO₄ by 1.5 Å, and another search could end elsewhere.", "Alone, the slab of Zn₂SnO₄ has rearranged, moving an atom of Zn by 2.3 Å. Its bare levels are that slab's, and the work is measured against it.", "The method joins the film to the table's slab again only where under 0.5 J/m² of work is left, so this joined cell is the search's own, and may not be the lowest. A lower one would have a higher work, and could have another line-up and dipole.", "The comparison with measurements had each search's own bare slabs and joined cell, so it doesn't test a work that is found this way."]}, "run_times": ["structure search with the learned potential PET-MAD and D3 (248 atoms): 657 s on 16 vCPUs (AMD EPYC).", "r²SCAN+rVV10 potentials and edges of a bulk crystal in our DFT code, 2 runs (5 to 14 atoms): 5 to 10 s each on 16 vCPUs (AMD EPYC).", "HSE06 band edges of a bulk crystal in our DFT code, 2 runs (5 to 14 atoms): 9 to 15 s each on 16 vCPUs (AMD EPYC, Intel Xeon).", "r²SCAN+rVV10 relaxation of a slab in our DFT code, 5 runs (80 to 248 atoms): 146 to 1,985 s each on 16 vCPUs (Intel Xeon).", "r²SCAN+rVV10 single point of a slab in our DFT code, 5 runs (80 to 248 atoms): 50 to 829 s each on 16 vCPUs (AMD EPYC, Intel Xeon).", "r²SCAN+rVV10 single point of the table's slab in our DFT code (168 atoms): 182 s on 16 vCPUs (Intel Xeon).", "HSE06 band edges of Zn₂SnO₄, at listed points and over the zone, in our DFT code (14 atoms): 13 s on 16 vCPUs (Intel Xeon).", "HSE06 band edges of Ba₂ZnN₂, at listed points and over the zone, in our DFT code (5 atoms): 12 s on 16 vCPUs (AMD EPYC)."]}